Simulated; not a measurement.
{"formula": "Rb2Hg3I8", "space_group": "Cm", "property": "Bader charges", "method": {"name": "r²SCAN+rVV10, with Bader's analysis of the density", "program": "our DFT code", "known_error": "In our tests on over 100 crystals, our DFT code's and VASP's mean charges of an element differed by 0.01 e in the median, and by about 0.3 e at most, in perchlorates, where our DFT code's match a calculation with all the electrons."}, "notes": ["Sites are numbered by element in the order of the structure's list, and are given only where an element's atoms differ by 0.05 e or more.", "A Bader charge is not an oxidation state: in a salt it's usually smaller, and in an alloy it also counts how the atoms share the space.", "Our own script averages the atoms' charges, and gives any maximum of the density on a bond between two like atoms of a non-metal or metalloid to those atoms.", "The values leave out spin–orbit coupling.", "The remaining notes are on the crystal's structure and ground state.", "The gap of a halide in r²SCAN+rVV10 is typically 25 to 35% too narrow, by our tests.", "With spin–orbit coupling a gap in r²SCAN+rVV10 is usually too narrow, so it needn't be nearer the real one than the gap without."], "structure": {"cell": {"a": 7.245, "b": 21.407, "c": 7.659, "beta": 108.95}, "sites": [["Rb", "4b", 0, 0.1374, 0], ["Hg", "2a", 0.1449, 0, 0.495], ["Hg", "4b", 0.3494, 0.1927, 0.6168], ["I", "2a", 0.2375, 0, 0.8669], ["I", "2a", 0.8189, 0, 0.1964], ["I", "4b", 0.0045, 0.3099, 0.9937], ["I", "4b", 0.4259, 0.0929, 0.419], ["I", "4b", 0.4256, 0.3139, 0.4926]], "relaxed_in": "r²SCAN+rVV10", "starting_structure": "a guess, made by putting other elements into another crystal's structure, and relaxing or resizing it with learned potentials"}, "values": {"mean_charges_e": {"Rb": 0.84, "Hg": 0.42, "I": -0.37}, "charges_of_unlike_sites_e": {"I1": -0.39, "I2": -0.36, "I3": -0.43, "I4": -0.31, "I5": -0.35}, "mean_basin_volumes_Å3": {"Rb": 30.3, "Hg": 27.7, "I": 49.9}}, "ground_state": {"method": "r²SCAN+rVV10", "program": "our DFT code", "energy_above_hull_meV_per_atom": 2, "magnetic_order": "none"}, "notes_on_the_results": {"notes": ["The basins leave out 3% of the cell, where the density is under 0.001 electrons per bohr³."]}, "run_times": {"this_property": ["Our DFT code, r²SCAN+rVV10 single point with Bader charges (13 atoms, 75 k-points): 46 s on 16 vCPUs (Intel Xeon)."]}}